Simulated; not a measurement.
{"film": "amorphous In–Ga–Zn oxide (In:Ga:Zn = 5:1:3)", "defect": "an added H₂ molecule", "series": "H₂ molecules in amorphous In–Ga–Zn oxide (In:Ga:Zn = 5:1:3), from site to site", "method": "Plane-wave PAW DFT in our DFT code, at the one k-point (¼, ¼, ¼) and at the film's own fixed lattice. r²SCAN found the structures, with the middle of a smooth cutoff at 330 eV in the searches and then at 540 eV. HSE06, DD-PBE0 and HISS are single points at those structures, at 510 eV. DD-PBE0 has 1/ε∞ = 0.255 of exact exchange, by the film's calculated ε∞, and HISS is a double range-separated hybrid. An even number of electrons was relaxed without spin, and then tested for a lower magnetic state in r²SCAN, but in the hybrids only at saddles with a narrow gap. \"HSE06, relaxed\" is no single point, but has each structure converged again in HSE06. At each charge DFT relaxed starting structures about the site, and for a full shell that stayed there a learned potential proposed more. The lowest form at the site was taken, which needn't be the lowest in the cell. Where hops were searched, it then settled, step by step, into any lower minimum that it reaches with its electrons kept, either over less than 0.2 eV or, if that minimum is no hop away, by a way no higher than its lowest hop. Values are for the settled form unless they say otherwise. Only intact H₂ was searched, and a split pair may lie lower. Its turning is treated as a harmonic vibration, which is crude in a wide void. A hop moves an O or H by over 1.5 Å to another site, or changes what an H is bonded to. It keeps any trapped electrons at every minimum and saddle on its way, and in r²SCAN has a barrier back of at least 0.15 eV. Its barrier is r²SCAN's highest saddle over the start, with no zero-point energy or correction for images. Where it has several, those within 0.1 eV of that one were tested too, and some lower ones, as where its prefactor is large. Its rate adds the waiting time over any of them that lengthens the wait by a quarter or more in some method. An untested one may still be the slowest. A rate is along that one way, and counts no time in any minimum but the start. A hop's end may fall further. A single hop may be undone, so these aren't the activation energies of diffusion. Climbing-image nudged elastic bands (NEBs) ran towards the likeliest neighbouring minima. A saddle was sought at each hump, and any that converged was relaxed down both sides, until saddles, or NEBs with no hump, joined the two ends, or a few rounds had run. The lowest hops found are given, with each sort of end in turn. Rates are from harmonic transition-state theory with quantum modes and no thermal expansion, times Skodje and Truhlar's tunnelling factor for a parabolic barrier. A prefactor is one saddle's rate divided by exp(−barrier/kT), so it includes the zero-point energy, which the barrier leaves out. Every method's rate has r²SCAN's prefactor, in which any other mode within 15 cm⁻¹ of zero counts as 15. The modes are the whole cell's, at the lower cutoff. Structures and charges are r²SCAN's. In, Ga and Zn count as bonded to O within 2.65, 2.35 and 2.5 Å, and to H within 2.45, 2.2 and 2.25. A bond to O is broken or made if it passes that by 0.15 Å on both sides. Coordinates are in Å from the O, the vacant site, the H or the middle of two H.", "film's_making": "The film is modelled by 6 cubic, periodic and stoichiometric cells of 168 atoms, with no surface and no hydrogen of their own. A learned potential cooled each from a melt, at 10 K/ps from 1,900 to 700 K, at no pressure. 2 more of this film's cells were dropped for beginning to crystallise. r²SCAN relaxed the cells to zero pressure, though a cube keeps a shear stress of about 1 GPa, and aged them: it put a vacancy (neutral, and +2) or a proton at each O, or a hydride beside each metal atom, relaxed, undid that and relaxed again, and kept any form that was over 0.04 eV lower with no O–O or metal–metal bond. A wider search can still find lower ones. A sputtered or ALD film isn't made so, and its structure may differ.", "known_errors": "At 34 sites r²SCAN's search was repeated with twice the effort and another seed. Of their 50 lowest barriers, 37 stayed within 0.05 eV. The rest moved by a median of 24%, and three several-fold, mostly as the defect began in another form. At the full cutoff and with opposite finite differences, 12 hops' r²SCAN prefactors moved by 0.08 of a decade (root mean square; 20%), but the harmonic approximation itself wasn't tested. Converged again in cells eight times as large, in r²SCAN at the lower cutoff, 61 barriers moved by 0.10 eV (root mean square; 12% of their mean), and most where the defect rearranges the film widely. Nine more had saddles whose filled level lay over r²SCAN's conduction edge or within 0.3 eV of it, and at least four of those ionised. Even with their electrons kept at the defect, the nine fell by 25% on average (17% in HSE06 at those structures), and two by over 75%. At the same structures, 31 r²SCAN barriers differed in VASP by 0.05 eV (root mean square; 6%). Against the RPA at the same structures, 36 barriers of defects with H were on average 12% lower in r²SCAN, and 7 to 8% in HSE06 and DD-PBE0, while HISS's scattered by 12%. For 24 of bare vacancies, the root mean square difference was 5% in HSE06 and DD-PBE0, 10% in r²SCAN and 14% in HISS.", "lab_check": "We found no measured barrier or rate that is known to be this defect's, so these values are unchecked. Models of films' anneals and transistors' drift that were built on like calculations have missed their tests against measurements.", "cell": {"atoms": "In40 Ga8 Zn24 O96", "side_Å": 13.02, "film's_density_g/cm³": 6.31}, "site": "cell 4, site 127, an O that was chosen beside its cell's widest void", "charges": [{"charge": "0", "start": {"hydrogen_is": "H₂", "hydrogen": [{"nearest_O_Å": 2.549, "other_H_Å": 0.749, "Bader_charge_e": -0.06}, {"nearest_O_Å": 2.21, "other_H_Å": 0.749, "Bader_charge_e": 0.03}]}, "search": "66 relaxations at neighbouring places, 64 NEBs and 70 saddles", "ionising": "It can give electrons to the conduction band, as it becomes two hydroxyls. In r²SCAN the lowest such way found has its top 2.05 eV over the start. That is only an upper bound, and has no rate, since the band lies well over its true edge at this k-point.", "hops": [{"hop": "from H₂ to one H on metal and a hydroxyl", "saddles_on_the_way": 1, "H_moves_Å": [0.73, 0.93], "film's_change": {"furthest_move": "Zn by 0.78 Å", "move_over_0.5_Å": "1 Zn", "bonds_broken": "1 In–O and 1 Zn–O", "bonds_made": "1 In–O"}, "saddle": {"its_unstable_mode_moves_most": "H", "hydrogen": [{"nearest_O_Å": 2.266, "its_metals": "Zn at 1.78 Å (3 O)", "other_H_Å": 0.915, "Bader_charge_e": -0.37}, {"nearest_O_Å": 1.351, "next_O_Å": 2.85, "between_those_O_Å": 2.85, "nearest_O's_metals": "In at 2.14 Å (5 O), In at 2.21 Å (5 O), In at 2.22 Å (5 O)", "other_H_Å": 0.915, "Bader_charge_e": 0.35}], "atoms_within_3.5_Å_of_the_moving_H_xyz": "H 0.00 0.00 0.00; H 0.55 -0.71 -0.20; O -0.80 1.03 0.34; Zn 0.56 -2.49 -0.23; In -1.32 0.13 2.29; In -2.74 0.20 -0.36; O -2.31 -1.25 1.11; In 0.02 2.81 -0.53; O -1.87 0.07 -2.27; O 0.80 2.00 -2.34; Ga -0.34 0.72 -3.09; O 2.62 -1.05 1.54; O -0.96 -2.95 -1.23", "imaginary_wavenumber_cm⁻¹": 520}, "end": {"hydrogen_is": "one H on metal and a hydroxyl", "hydrogen": [{"nearest_O_Å": 2.371, "its_metals": "Zn at 1.61 Å (3 O)", "other_H_Å": 1.363, "Bader_charge_e": -0.45}, {"nearest_O_Å": 1.014, "next_O_Å": 2.84, "between_those_O_Å": 2.88, "nearest_O's_metals": "In at 2.19 Å (5 O), In at 2.29 Å (5 O), In at 2.30 Å (5 O)", "other_H_Å": 1.363, "Bader_charge_e": 0.55}]}, "end_over_the_start_eV": {"r²SCAN": 0.09, "HSE06": 0.03, "DD-PBE0": 0.03, "HISS": 0.07, "HSE06, relaxed": 0.02}, "barrier_eV": {"r²SCAN": 0.32, "HSE06": 0.35, "DD-PBE0": 0.36, "HISS": 0.47, "HSE06, relaxed": 0.35}, "barrier's_range_across_methods": {"eV": 0.15, "percent_of_their_mean": 41}, "zero-point_change_eV": -0.03, "rates": {"100 °C": {"prefactor_THz": 7.7, "log10_of_the_rate_per_second": {"r²SCAN": 8.6, "HSE06": 8.2, "DD-PBE0": 8.0, "HISS": 6.6, "HSE06, relaxed": 8.2}, "range_in_decades": 2.0, "H's_rate_over_D's": 2.1}, "250 °C": {"prefactor_THz": 4.3, "log10_of_the_rate_per_second": {"r²SCAN": 9.6, "HSE06": 9.3, "DD-PBE0": 9.2, "HISS": 8.1, "HSE06, relaxed": 9.3}, "range_in_decades": 1.4, "H's_rate_over_D's": 2.0}, "400 °C": {"prefactor_THz": 2.9, "log10_of_the_rate_per_second": {"r²SCAN": 10.1, "HSE06": 9.8, "DD-PBE0": 9.8, "HISS": 9.0, "HSE06, relaxed": 9.9}, "range_in_decades": 1.1, "H's_rate_over_D's": 1.8}}}, {"hop": "from H₂ to one H on metal and a hydroxyl", "saddles_on_the_way": 1, "H_moves_Å": [3.2, 0.99], "film's_change": {"furthest_move": "Zn by 0.81 Å", "move_over_0.5_Å": "1 Zn and 1 O", "bonds_broken": "3 Zn–O", "bonds_made": "1 Zn–O"}, "saddle": {"its_unstable_mode_moves_most": "H", "hydrogen": [{"nearest_O_Å": 1.334, "next_O_Å": 2.5, "between_those_O_Å": 3.09, "nearest_O's_metals": "Zn at 2.09 Å (4 O), In at 2.12 Å (5 O), In at 2.22 Å (5 O)", "its_metals": "Zn at 2.09 Å (3 O), In at 2.42 Å (5 O)", "other_H_Å": 0.952, "Bader_charge_e": 0.35}, {"nearest_O_Å": 2.273, "its_metals": "Zn at 1.74 Å (3 O)", "other_H_Å": 0.952, "Bader_charge_e": -0.36}], "atoms_within_3.5_Å_of_the_moving_H_xyz": "H 0.00 0.00 0.00; H 0.89 0.20 -0.28; O -1.21 -0.05 0.56; Zn 1.40 -1.44 -0.57; In -0.47 1.43 1.90; O -0.06 -1.88 -1.66; Zn -0.78 -1.79 1.64; O -0.30 2.57 0.13; In -1.97 1.60 -0.72; O 1.14 -2.11 1.27; O -1.07 1.27 -2.60; O 0.56 0.09 3.11; Zn 2.15 -0.79 2.45; In -0.65 -0.80 -3.26", "imaginary_wavenumber_cm⁻¹": 762}, "end": {"hydrogen_is": "one H on metal and a hydroxyl", "hydrogen": [{"nearest_O_Å": 0.988, "next_O_Å": 1.82, "between_those_O_Å": 2.81, "nearest_O's_metals": "In at 2.18 Å (5 O), In at 2.22 Å (5 O)", "other_H_Å": 2.53, "Bader_charge_e": 0.6}, {"nearest_O_Å": 2.639, "its_metals": "Zn at 1.66 Å (3 O), In at 2.17 Å (5 O)", "other_H_Å": 2.53, "Bader_charge_e": -0.45}]}, "end_over_the_start_eV": {"r²SCAN": -0.23, "HSE06": -0.26, "DD-PBE0": -0.26, "HISS": -0.19, "HSE06, relaxed": -0.26}, "barrier_eV": {"r²SCAN": 0.55, "HSE06": 0.56, "DD-PBE0": 0.57, "HISS": 0.61, "HSE06, relaxed": 0.57}, "barrier's_range_across_methods": {"eV": 0.06, "percent_of_their_mean": 11}, "zero-point_change_eV": 0.0, "rates": {"100 °C": {"prefactor_THz": 3.8, "log10_of_the_rate_per_second": {"r²SCAN": 5.1, "HSE06": 5.0, "DD-PBE0": 4.9, "HISS": 4.3, "HSE06, relaxed": 4.9}, "range_in_decades": 0.8, "H's_rate_over_D's": 2.2}, "250 °C": {"prefactor_THz": 2.4, "log10_of_the_rate_per_second": {"r²SCAN": 7.1, "HSE06": 7.0, "DD-PBE0": 6.9, "HISS": 6.5, "HSE06, relaxed": 6.9}, "range_in_decades": 0.6, "H's_rate_over_D's": 2.1}, "400 °C": {"prefactor_THz": 1.8, "log10_of_the_rate_per_second": {"r²SCAN": 8.1, "HSE06": 8.0, "DD-PBE0": 8.0, "HISS": 7.7, "HSE06, relaxed": 8.0}, "range_in_decades": 0.5, "H's_rate_over_D's": 1.9}}}, {"hop": "H₂ moves to another place", "saddles_on_the_way": 1, "H_moves_Å": [4.7, 4.82], "film's_change": {"furthest_move": "O by 0.16 Å"}, "saddle": {"its_unstable_mode_moves_most": "H", "hydrogen": [{"nearest_O_Å": 1.558, "its_metals": "In at 2.19 Å (5 O), Zn at 2.20 Å (4 O)", "other_H_Å": 0.774, "Bader_charge_e": 0.14}, {"nearest_O_Å": 1.95, "its_metals": "In at 2.08 Å (5 O), In at 2.33 Å (5 O)", "other_H_Å": 0.774, "Bader_charge_e": -0.16}], "atoms_within_3.5_Å_of_the_moving_H_xyz": "H 0.00 0.00 0.00; H 0.53 -0.40 0.40; O -0.59 1.08 -1.51; In 1.49 0.45 -1.38; O 1.45 -0.98 1.51; In -2.24 -0.11 -0.64; O -1.82 -1.07 1.15; Zn -0.29 -1.38 2.18; O 1.13 -1.62 -2.00; O 2.16 1.79 0.34; Ga -1.22 2.66 -0.84; O -2.66 1.92 0.06; In 2.69 0.55 2.04; In 0.50 -3.30 -0.87", "imaginary_wavenumber_cm⁻¹": 344}, "end": {"hydrogen_is": "H₂", "hydrogen": [{"nearest_O_Å": 2.141, "its_metals": "In at 2.29 Å (5 O)", "other_H_Å": 0.754, "Bader_charge_e": -0.04}, {"nearest_O_Å": 2.126, "its_metals": "In at 2.32 Å (5 O)", "other_H_Å": 0.754, "Bader_charge_e": 0.02}]}, "end_over_the_start_eV": {"r²SCAN": 0.37, "HSE06": 0.35, "DD-PBE0": 0.35, "HISS": 0.32, "HSE06, relaxed": 0.35}, "barrier_eV": {"r²SCAN": 1.85, "HSE06": 1.8, "DD-PBE0": 1.8, "HISS": 1.82, "HSE06, relaxed": 1.8}, "barrier's_range_across_methods": {"eV": 0.05, "percent_of_their_mean": 3}, "zero-point_change_eV": 0.08, "rates": {"100 °C": {"prefactor_THz": 0.31, "log10_of_the_rate_per_second": {"r²SCAN": -13.5, "HSE06": -12.8, "DD-PBE0": -12.8, "HISS": -13.1, "HSE06, relaxed": -12.8}, "range_in_decades": 0.7, "H's_rate_over_D's": 1.0}, "250 °C": {"prefactor_THz": 0.46, "log10_of_the_rate_per_second": {"r²SCAN": -6.2, "HSE06": -5.7, "DD-PBE0": -5.7, "HISS": -5.9, "HSE06, relaxed": -5.7}, "range_in_decades": 0.5, "H's_rate_over_D's": 1.2}, "400 °C": {"prefactor_THz": 0.52, "log10_of_the_rate_per_second": {"r²SCAN": -2.1, "HSE06": -1.7, "DD-PBE0": -1.8, "HISS": -1.9, "HSE06, relaxed": -1.7}, "range_in_decades": 0.4, "H's_rate_over_D's": 1.3}}}], "notes": ["It also shifts to and from a neighbouring place, over less than 0.2 eV and with too low a barrier back to count as a hop."]}], "note_on_the_runs": "A run of rough relaxations has up to four, with the time of all and the steps of the longest.", "run_times": ["rough r²SCAN relaxations of a search, in our DFT code, 9 runs (170 atoms): 79 to 475 s each on 8 vCPUs (AMD EPYC, Intel Xeon).", "rough r²SCAN bands, with their saddles and descents, in our DFT code, 64 runs (170 atoms): 72 to 2,972 s each on 8 vCPUs (AMD EPYC, Intel Xeon).", "rough r²SCAN relaxations of a search, in our DFT code, 9 runs (170 atoms): 104 to 547 s each on 4 vCPUs (AMD EPYC).", "r²SCAN saddle search and single point, in our DFT code, 4 runs (170 atoms): 261 to 382 s each on 8 vCPUs (AMD EPYC, Intel Xeon).", "single points in HSE06, DD-PBE0, HISS, with the search for lower states, in our DFT code, 6 runs (170 atoms): 43 to 71 s each on one H100.", "HSE06 saddle search and single point, in our DFT code, 3 runs (170 atoms): 35 to 38 s each on one H100.", "r²SCAN relaxation and single point, in our DFT code, 3 runs (170 atoms): 262 to 419 s each on 8 vCPUs (AMD EPYC, Intel Xeon).", "HSE06 relaxation and single point, in our DFT code, 3 runs (170 atoms): 25 to 32 s each on one H100.", "the whole cell's rough r²SCAN force constants, by finite differences, in our DFT code, 4 runs (170 atoms): 210 to 262 s each on one H100."]}